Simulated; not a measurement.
{"formula": "AgAlMo2O8", "space_group": "C2/c", "property": "elastic stiffness", "method": {"name": "r²SCAN, from the stresses under strains of about 1% with the atoms relaxed, at 0 K", "program": "dft", "known_error": "In our tests of r²SCAN on semiconductors and insulators without moments, the bulk modulus was typically 6% from the measured one (167 crystals), and the shear modulus 4%, mostly too high (57)."}, "notes": ["The constants are the independent ones, in Voigt's notation, with x along a and y in the plane of a and b.", "The first three moduli are a polycrystal's, as Hill's means of Reuss's and Voigt's bounds, and they give the sound speeds and the Debye temperature. The hydrostatic bulk modulus is a single crystal's, in the limit of zero pressure. The minimum conductivity is Cahill's estimate of what vibrations alone would carry in the same solid fully disordered, at high temperature, and isn't the crystal's.", "An elastically stable crystal can still have unstable vibrations.", "The remaining notes are on the crystal's structure and ground state.", "r²SCAN puts Cu's and Ag's filled d levels too high, so such a compound's gap is typically 0.8 to 1.5 eV too narrow, and can close."], "caution": "Some of these results are doubtful; see the notes after them.", "values": {"bulk_modulus_GPa": 48.4, "shear_modulus_GPa": 25.2, "young_modulus_GPa": 64.3, "poisson_ratio": 0.28, "elastically_stable": true, "elastic_constants_GPa": {"C11": 141, "C12": 46.9, "C13": 31.4, "C22": 78.9, "C23": 31.8, "C33": 60.5, "C44": 27.1, "C55": 19.2, "C66": 36.0, "C15": 3.2, "C25": 7.6, "C35": 15.0, "C46": 5.1}, "density_g_per_cm3": 4.45, "hydrostatic_bulk_modulus_GPa": 41.1, "bulk_modulus_bounds_GPa": [41.1, 55.7], "shear_modulus_bounds_GPa": [22.5, 27.8], "universal_anisotropy_index": 1.5, "bulk_over_shear_modulus": 1.92, "young_moduli_along_x_y_z_GPa": [109, 54.8, 38.4], "linear_compressibilities_along_x_y_z_per_TPa": [1.64, 6.76, 15.9], "longitudinal_sound_speed_km_per_s": 4.29, "transverse_sound_speed_km_per_s": 2.38, "mean_sound_speed_km_per_s": 2.65, "debye_temperature_K": 326, "minimum_lattice_thermal_conductivity_W_per_m_K": 0.86}, "structure": {"cell": {"a": 9.641, "b": 5.172, "c": 13.609, "beta": 90.34}, "sites": [["Ag", "4e", 0, 0.0703, 0.25], ["Al", "4a", 0, 0, 0], ["Mo", "8f", 0.1732, 0.4637, 0.885], ["O", "8f", 0.0675, 0.1753, 0.8871], ["O", "8f", 0.0983, 0.3022, 0.4622], ["O", "8f", 0.1541, 0.107, 0.0743], ["O", "8f", 0.1736, 0.4079, 0.2681]], "relaxed_in": "r²SCAN", "starting_structure": "a guess, made by putting other elements into another crystal's structure, and relaxing or resizing it with learned potentials"}, "ground_state": {"method": "r²SCAN", "program": "dft", "energy_above_hull_meV_per_atom": 1, "magnetic_order": "none"}, "notes_on_the_results": {"notes": ["The crystal is so anisotropic that its polycrystal's bulk modulus, and what follows from that, is only a rough guide."]}, "run_times": {"this_property": ["r²SCAN relaxation in a fixed cell for the elastic constants, 9 runs (24 atoms, 60 k-points): from 15 s (3 steps) to 34 s (6 steps) on 16 vCPUs (AMD EPYC), summing to 4.0 min."]}}